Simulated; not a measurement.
{"formula": "Y4AuO7", "space_group": "C2/m", "property": "orbital make-up of the electronic states", "method": {"name": "r²SCAN, with Löwdin's projections of the states", "program": "our DFT code", "known_error": "In our tests on 61 crystals, our DFT code and VASP agreed within 0.05 eV on a centre and 1 point on a share nine times in ten, but another choice of orbitals often changes a share by 10 to 60% of itself, and typically moves a centre by 0.1 eV, or by 0.3 for an early metal's d and 0.7 for a metal's p."}, "notes": ["Our DFT code projects the states on free atoms' orbitals, made orthogonal by Löwdin's method, and our own script averages over energy, so counts and shares are approximate.", "A shell's centre is the mean energy of the middle 80% of its filled states, over all its element's atoms, and its marks are the means around their 10% and 90% points. Its count includes its share of the bonds, so a formally empty shell has one too.", "What a shell has below the lowest energy that is counted, as in the 2s bands of N, O and F, is left out, so its count can be short.", "Energies are from the Fermi level, and states are counted down to −12 eV. A shell may have gaps between its marks, so its centre is a mean and needn't be a level. Weight in a distant band can pull a mark far out, and the centre too.", "Densities of states are of both spins, and are converged to about 5%, except beside narrow peaks and in dips. Those at the Fermi level are averaged over about 0.1 eV, so beside a steep edge they take in its tail.", "The rest of the states lies in shells that aren't named, such as most elements' outer s, or in no orbital, as between the atoms. Most metals' empty p shells aren't projected on, so their neighbours' counts and shares take in part of that weight.", "The d shell of Y is wide enough to take in part of the neighbours' states, so its weight in the filled states and at the Fermi level can be too high.", "These states are calculated without spin–orbit coupling, which would split Au 5d."], "values": {"filled_shells": {"Y 4d": {"electrons_per_atom": 1.2, "centre_eV": -5.07, "lower_mark_eV": -6.7, "upper_mark_eV": -3.6}, "Au 5d": {"electrons_per_atom": 9.1, "centre_eV": -5.65, "lower_mark_eV": -7.9, "upper_mark_eV": -2.7}, "O 2p": {"electrons_per_atom": 4.9, "centre_eV": -4.58, "lower_mark_eV": -6.8, "upper_mark_eV": -3.1}}, "states_at_the_fermi_level_per_eV_per_atom": 0.04, "mean_states_per_eV_per_atom_in_ranges_from_the_fermi_level": {"−1.5 to 0 eV": 0.033, "−0.3 to 0 eV": 0.039, "0 to 0.3 eV": 0.045, "0 to 1.5 eV": 0.057}, "shares_at_the_fermi_level_percent": {"Au 5d": 44, "O 2p": 44, "Y 4d": 4, "the rest": 8}, "states_at_the_fermi_level_per_eV_per_atom_of_its_element": {"Y 4d": 0.005, "Au 5d": 0.21, "O 2p": 0.03}}, "structure": {"cell": {"a": 12.364, "b": 4.09, "c": 9.011, "beta": 133.69}, "sites": [["Y", "4i", 0.2475, 0, 0.8338], ["Y", "4i", 0.4092, 0, 0.5943], ["Au", "2a", 0, 0, 0], ["O", "2b", 0, 0.5, 0], ["O", "4i", 0.0928, 0, 0.8784], ["O", "4i", 0.2002, 0, 0.5496], ["O", "4i", 0.3616, 0, 0.3039]], "relaxed_in": "r²SCAN", "starting_structure": "a guess, made by putting other elements into a structure that a learned potential had relaxed, and scaling its cell"}, "ground_state": {"method": "r²SCAN", "program": "our DFT code", "energy_above_hull_meV_per_atom": 174, "magnetic_order": "none"}, "notes_on_the_results": {"notes": ["Within 1.5 eV of the Fermi level the density of states, per eV and atom and averaged over about 0.1 eV, is highest (0.19) at +0.80 eV. It stays above half of that from +0.58 to +0.88 eV. Unaveraged, it is under 0.002, as in a gap or a very light band, from about +0.92 to +1.47 eV.", "The remaining notes are on the crystal's structure and ground state.", "The ground state's Fermi level lies about 2.2 eV above a gap of about 0.4 eV, with 1 electron between them for every 12 atoms, and about 0.9 eV below a gap of about 0.6 eV, with 1 hole between them for every 12 atoms."]}, "run_times": {"this_property": ["Our DFT code, r²SCAN single point with density of states (12 atoms, 10×10×10 k-mesh, 18×18×18 k-mesh for the density of states): 92 s on 16 vCPUs (AMD EPYC)."]}}